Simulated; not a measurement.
{"formula": "CsSr2AtO6", "space_group": "R3", "property": "relaxed structure and formation energy", "method": {"name": "r²SCAN", "program": "our DFT code", "known_error": "On oxides and halides in our tests, it missed measured formation enthalpies by 0.07 eV per atom and volumes by 1% on average."}, "notes": ["A learned potential took the relaxation's first steps, and DFT finished it. No distortion of lower symmetry was looked for, except any that an order of spins or orbitals brings, so the crystal may be unstable against one.", "The values with spin–orbit coupling rest on a further run, with no atom moved. All the others leave it out. In our tests on six compounds, our DFT code and VASP differed by 0.01 eV per atom on average in the coupling's effect on the formation energy.", "The hull is built from a list of measured and predicted phases of these elements, in the same method. Most of those were relaxed by a learned potential and then loosely by DFT, which in a few left the potential's cell as it was.", "A label such as Sr1 counts that element's sites, in the structure's order.", "Our list of phases has no other structure of this formula, so none was compared.", "Nearly all the compounds of At from which the hull is built are copies of like elements' compounds, so a missing competing phase is likelier than usual.", "Spin–orbit coupling, left out unless a result names it, is strong in At. In our r²SCAN tests it raised four astatides' formation energies by 0.2 eV per At atom, lowered KAtF₄'s by as much, and narrowed the astatides' gaps by up to 0.9 eV.", "Astatine has no stable isotope, so this crystal is radioactive.", "The gap in r²SCAN is typically 20 to 30% too narrow, by our tests."], "values": {"formation_energy_eV_per_atom": -1.697, "energy_above_hull_meV_per_atom": 53, "band_gap_eV": 1.73, "gap_is_direct": false, "least_direct_gap_eV": 1.78, "density_g_per_cm3": 5.4, "volume_Å3_per_atom": 18.9, "magnetic_order": "none", "formation_energy_with_spin_orbit_eV_per_atom": -1.622, "band_gap_with_spin_orbit_eV": 1.77, "least_direct_gap_with_spin_orbit_eV": 1.82, "dimensions_of_bonding": 3, "is_polar": true, "nearest_neighbours_Å": {"At–O": 2.01, "Sr–O": 2.42, "Cs–O": 2.82}, "neighbours": {"Cs": "6 O (3 at 2.82 and 3 at 3.40 Å) [3 more O at 3.68 Å]", "Sr1": "6 O (3 at 2.42 and 3 at 2.68 Å)", "Sr2": "6 O (3 at 2.50 and 3 at 2.62 Å)", "At": "6 O at 2.01 Å", "O1": "1 At at 2.01 Å, 2 Sr at 2.50 and 2.68 Å and 1 Cs at 3.40 Å", "O2": "1 At at 2.01 Å, 2 Sr at 2.42 and 2.62 Å and 1 Cs at 2.82 Å"}, "shortest_distances_of_other_pairs_Å": {"Cs–Sr": 3.65}, "lowest_mixture_of_other_formulas": [{"formula": "Sr3AtO6", "space_group": "R-3", "share_of_atoms": 0.667, "formation_energy_eV_per_atom": -2.114, "structure_is_by_analogy": true}, {"formula": "CsAtO3", "space_group": "R3m", "share_of_atoms": 0.133, "formation_energy_eV_per_atom": -0.971, "structure_is_by_analogy": true}, {"formula": "CsO2", "space_group": "C2/c", "share_of_atoms": 0.12, "formation_energy_eV_per_atom": -0.957, "structure_is_from": "our own calculations"}, {"formula": "Cs5AtO6", "space_group": "C2/m", "share_of_atoms": 0.08, "formation_energy_eV_per_atom": -1.196, "structure_is_by_analogy": true}], "energy_above_that_mixture_meV_per_atom": 53}, "structure": {"cell": {"a": 6.238, "c": 16.827}, "sites": [["Cs", "3a", 0, 0, 0], ["Sr", "3a", 0, 0, 0.217], ["Sr", "3a", 0, 0, 0.7411], ["At", "3a", 0, 0, 0.541], ["O", "9b", 0.0217, 0.2831, 0.4775], ["O", "9b", 0.123, 0.7328, 0.2826]], "relaxed_in": "r²SCAN", "before_relaxation": {"source": "a guess, made by putting other elements into another crystal's structure, with its cell estimated from like compounds, by learned potentials and a fit to DFT's volumes", "space_group": "R3", "cell": {"a": 6.232, "c": 17.091}, "sites": [["Cs", "3a", 0, 0, 0], ["Sr", "3a", 0, 0, 0.2252], ["Sr", "3a", 0, 0, 0.7541], ["At", "3a", 0, 0, 0.5581], ["O", "9b", 0.0311, 0.293, 0.4951], ["O", "9b", 0.1379, 0.7566, 0.3006]]}}, "notes_on_the_results": {"notes": ["Through its 6 O, Sr1 shares edges with 3 At, and corners with 6 Sr (Sr–O–Sr 113 to 146°). Through its 6 O, Sr2 shares a face with 1 At, and corners with 6 Sr (Sr–O–Sr 113 to 146°) and 3 At. Through its 6 O, At shares a face with 1 Sr, edges with 3 Sr, and corners with 3 Sr. That count leaves out Cs.", "The formation energy is relative to bcc Cs, fcc Sr (ferromagnetic in r²SCAN, unlike the real metal; the moments lower that metal by about 8 meV per Sr atom), solid At₂ (a calculated form, as the solid has never been made) and O₂ molecules.", "No moments survive from a start with parallel spins.", "The band gap is indirect, from the zone-boundary point k = (0, 0, 1.5) to Γ. The least direct gap lies at Γ. Here k is in the reciprocal axes of the conventional cell."]}, "run_times": {"relaxation_and_ground_state": ["The learned potential PET-MAD, first guess at the structure, which DFT may not use (10 atoms): 13 s on 4 vCPUs (AMD EPYC).", "Our DFT code, r²SCAN single point, 3 runs (10 atoms): from 16 s (50 k-points) to 44 s (6×6×6 k-mesh) on 4 vCPUs (Intel Xeon), summing to 1.7 min.", "Our DFT code, r²SCAN relaxation (10 atoms, 4×4×4 k-mesh, 14 steps): 3.2 min on 4 vCPUs (Intel Xeon).", "Our DFT code, r²SCAN single point with band energies, 2 runs (10 atoms, 4×4×4 k-mesh): 19 s (bands at 13 k-points) and 54 s (bands at 68 k-points) on 4 vCPUs (Intel Xeon).", "Our DFT code, r²SCAN+SOC single point with band energies (10 atoms, 50 k-points, bands at 9 k-points): 22 s on 16 vCPUs (Intel Xeon).", "Together these used 31 vCPU-minutes."]}}